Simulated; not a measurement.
{"formula": "AgIn(SeO3)2", "space_group": "Pnma", "property": "effective masses", "method": {"name": "r²SCAN without spin–orbit coupling or phonons, as the bare bands' conductivity masses, averaged over each edge's carriers at 300 K", "program": "The DFT code and BoltzTraP2 26.3.1", "known_error": "We have no test on bands as narrow as its holes', whose masses depend strongly on the functional, and whose real carriers often hop as small polarons, while in our tests the electrons' masses of 12 semiconductors were 8% off HSE06's."}, "notes": ["A carrier's mass is the harmonic mean over directions.", "The distance to the next band is the least at one k-point, among the states within 0.1 eV of the edge.", "Spin–orbit coupling on its heavy atoms can change the masses markedly.", "Values are capped at 50 mₑ. A heavier mass is only rough, and the interpolation's noise can make it far too light.", "Coordinates of k are in the reciprocal axes of the conventional cell.", "The remaining notes are on the crystal's structure and ground state.", "r²SCAN puts Cu's and Ag's filled d levels too high, so such a compound's gap is typically 0.8 to 1.5 eV too narrow, and can close."], "caution": "Some of these results are doubtful; see the notes after them.", "values": {"electron_mass_mₑ": 0.85, "electron_masses_by_direction_mₑ": {"along b": 0.49, "along c": 1.3, "along a": 1.4}, "electron_density_of_states_mass_mₑ": 0.93, "effective_density_of_conduction_states_at_300_K_per_cm3": 2.2e+19, "conduction_bottom_at": "Γ", "distance_to_the_next_conduction_band_eV": 0.14, "hole_mass_mₑ": 5.9, "hole_masses_by_direction_mₑ": {"along b": 2.0, "along c": "over 50", "along a": "over 50"}, "hole_density_of_states_mass_mₑ": 11, "effective_density_of_valence_states_at_300_K_per_cm3": 9.5e+20, "valence_top_at": "zone-boundary point k = (0.5, 0, 0.5)", "distance_to_the_next_valence_band_eV": 0.0}, "structure": {"cell": {"a": 12.903, "b": 5.511, "c": 8.204}, "sites": [["Ag", "4c", 0.1185, 0.25, 0.0138], ["In", "4c", 0.4014, 0.25, 0.1934], ["Se", "4c", 0.2106, 0.25, 0.4878], ["Se", "4c", 0.4318, 0.25, 0.7826], ["O", "4c", 0.3379, 0.25, 0.4346], ["O", "4c", 0.4866, 0.25, 0.9707], ["O", "8d", 0.0036, 0.5146, 0.1927], ["O", "8d", 0.2159, 0.0069, 0.6168]], "relaxed_in": "r²SCAN", "starting_structure": "a guess, made by putting other elements into another crystal's structure, and relaxing or resizing it with learned potentials"}, "ground_state": {"method": "r²SCAN", "program": "dft", "energy_above_hull_meV_per_atom": 0, "magnetic_order": "none"}, "notes_on_the_results": {"notes": ["Holes, whose edge lies at the zone-boundary point k = (0.5, 0, 0.5): 2.05 mₑ along b, 75 along c and over 110 along a, with a harmonic mean of 5.87. Their density-of-states mass, with all bands and valleys, is 11.3 mₑ. Two bands meet at the edge, to within 5 meV.", "With spin–orbit coupling the valence top is at Γ, so the holes' masses may differ from these."]}, "run_times": {"this_property": ["r²SCAN single point with band energies, 6 runs (40 atoms, 16 k-points): from 19 s (bands at 28 k-points) to 2.3 min (bands at 320 k-points) on 16 vCPUs (AMD EPYC), summing to 6.0 min.", "r²SCAN single point with band energies (40 atoms, 16 k-points, bands at 1 k-point): 27 s on 4 vCPUs (AMD EPYC).", "BoltzTraP2, band interpolation and Boltzmann transport (40 atoms, 15 bands, 305 irreducible k-points): 13 s on 4 vCPUs (AMD EPYC).", "Together these used 99 vCPU-minutes."]}}